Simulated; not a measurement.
{"series": "On the (100) face of a rock-salt oxide, a metal atom takes 2 Cl and then 1 CO", "what_changes": "the compound", "about": "These values are gathered from the members' own records, and the series may have further members that aren't given here. A pair of members is compared in the methods that have both. The methods disagree on it if two put it in opposite orders, each by more than any stated margin, and it's otherwise too close to tell if one is within that margin. Signs are counted likewise. A percentage is null where the mean size is within the margin. Agreement between methods doesn't show that they're right.", "quantities": [{"quantity": "the energy to take up the last ligand, in eV", "methods_and_checks": ["A model of a step in thermal atomic layer etching. Materials and reagents are varied systematically, so this pair needn't be a known or workable etch. Each value is the energy of its equation's right side less the left, so a large positive one is a very unfavourable step. What isn't in square brackets is a gas. Each gas is the one written molecule, though some would condense or form dimers, as those of Al and Ga do strongly. Plane-wave PAW DFT, with no zero-point terms. Learned potentials proposed the structures, r²SCAN+rVV10 converged them, and any other method is a single point on those. RPBE has no dispersion term, so can put a state that dispersion binds, as it does a large adsorbed molecule, far too high. This sort of step hasn't been checked against measurements on surfaces. With two or more ligands on the atom, one search alone can miss a far lower form. "], "members": [{"member": "CaO", "note": "One of its states wasn't found as a sound minimum, though it may have one."}, {"member": "CoO", "note": "[Co with 2 Cl, 2 H] + CO → [Co with 2 Cl and 1 CO, 2 H]. In r²SCAN+rVV10 another spin of the surface lies within 0.3 eV, which the other methods didn't calculate and may prefer. With 2 Cl and 1 CO, the Co atom has moved 3.4 Å from its site, and is already partly removed. In the surface with 2 Cl and 1 CO on its Co atom and 2 H on its O atoms, the gap has all but closed in r²SCAN+rVV10, and the methods can differ much over that. By a learned potential, the surface with 2 Cl and 1 CO on its Co atom and 2 H on its O atoms is metastable by about 0.7 eV. HSE06-D3(BJ) and rev-vdW-DF2 are less sure here. Its own record lists a doubt.", "r²SCAN+rVV10": -0.92, "HSE06-D3(BJ)": 0.99, "rev-vdW-DF2": -1.42, "RPBE": -0.92}, {"member": "MgO", "note": "[Mg with 2 Cl, 2 H] + CO → [Mg with 2 Cl and 1 CO, 2 H]. By DFT, the surface with 2 Cl and 1 CO on its Mg atom and 2 H on its O atoms is metastable by about 0.8 eV.", "r²SCAN+rVV10": 0.13, "HSE06-D3(BJ)": 0.19, "rev-vdW-DF2": 0.16, "RPBE": 0.41, "ωB97M-V": 0.18}, {"member": "NiO", "note": "[Ni with 2 Cl, 2 H] + CO → [Ni with 2 Cl and 1 CO, 2 H]. With 2 Cl and 1 CO, the Ni atom has moved 3.2 Å from its site, and is already partly removed. By a learned potential, the surface with 2 Cl and 1 CO on its Ni atom and 2 H on its O atoms is metastable by about 0.4 eV. HSE06-D3(BJ) is less sure here.", "r²SCAN+rVV10": -0.83, "HSE06-D3(BJ)": 0.2, "rev-vdW-DF2": -1.47, "RPBE": -0.79}], "agreement": {"margin": 0.03, "all methods but RPBE": {"on_each_member's_sign": {"agree": 1, "disagree": 2}, "on_each_pair's_order": {"agree": 0, "disagree": 2, "too_close_to_tell": 1}}, "all methods": {"on_each_member's_sign": {"agree": 1, "disagree": 2}, "on_each_pair's_order": {"agree": 0, "disagree": 2, "too_close_to_tell": 1}}, "HSE06-D3(BJ) against r²SCAN+rVV10": {"on_each_member's_sign": {"agree": 1, "disagree": 2}, "on_each_pair's_order": {"agree": 0, "disagree": 2, "too_close_to_tell": 1}, "mean_difference": 1.0, "mean_absolute_difference_as_percent_of_the_mean_size": 159.6, "mean_absolute_difference_in_changes_between_members_as_percent_of_their_mean_size": 176.2}, "rev-vdW-DF2 against r²SCAN+rVV10": {"on_each_member's_sign": {"agree": 3, "disagree": 0}, "on_each_pair's_order": {"agree": 2, "disagree": 1}, "mean_difference": -0.37, "mean_absolute_difference_as_percent_of_the_mean_size": 62.2, "mean_absolute_difference_in_changes_between_members_as_percent_of_their_mean_size": 63.8}, "RPBE against r²SCAN+rVV10": {"on_each_member's_sign": {"agree": 3, "disagree": 0}, "on_each_pair's_order": {"agree": 3, "disagree": 0}, "mean_difference": 0.107, "mean_absolute_difference_as_percent_of_the_mean_size": 17.0, "mean_absolute_difference_in_changes_between_members_as_percent_of_their_mean_size": 26.7}}}, {"quantity": "the energy for the atom to leave with its ligands, in eV", "methods_and_checks": ["A model of a step in thermal atomic layer etching. Materials and reagents are varied systematically, so this pair needn't be a known or workable etch. Each value is the energy of its equation's right side less the left, so a large positive one is a very unfavourable step. What isn't in square brackets is a gas. Each gas is the one written molecule, though some would condense or form dimers, as those of Al and Ga do strongly. Plane-wave PAW DFT, with no zero-point terms. Learned potentials proposed the structures, r²SCAN+rVV10 converged them, and any other method is a single point on those. RPBE has no dispersion term, so can put a state that dispersion binds, as it does a large adsorbed molecule, far too high. This sort of step hasn't been checked against measurements on surfaces. With two or more ligands on the atom, one search alone can miss a far lower form. "], "members": [{"member": "CaO", "note": "One of its states wasn't found as a sound minimum, though it may have one."}, {"member": "CoO", "note": "[Co with 2 Cl and 1 CO, 2 H] → [vacancy, 2 H] + CoCl₂(CO). In r²SCAN+rVV10 another spin of the surface lies within 0.3 eV, which the other methods didn't calculate and may prefer. With 2 Cl and 1 CO, the Co atom has moved 3.4 Å from its site, and is already partly removed. In the surface with 2 Cl and 1 CO on its Co atom and 2 H on its O atoms, the gap has all but closed in r²SCAN+rVV10, and the methods can differ much over that. In r²SCAN+rVV10 another spin of CoCl₂(CO) lies within 0.3 eV, which the other methods didn't calculate and may prefer. By a learned potential, the surface with 2 Cl and 1 CO on its Co atom and 2 H on its O atoms is metastable by about 0.7 eV. HSE06-D3(BJ) and rev-vdW-DF2 are less sure here. Its own record lists a doubt.", "r²SCAN+rVV10": 3.46, "HSE06-D3(BJ)": 2.41, "rev-vdW-DF2": 3.11, "RPBE": 1.76}, {"member": "MgO", "note": "[Mg with 2 Cl and 1 CO, 2 H] → [vacancy, 2 H] + MgCl₂(CO). By DFT, the surface with 2 Cl and 1 CO on its Mg atom and 2 H on its O atoms is metastable by about 0.8 eV.", "r²SCAN+rVV10": 2.83, "HSE06-D3(BJ)": 3.2, "rev-vdW-DF2": 2.44, "RPBE": 1.42, "ωB97M-V": 2.76}, {"member": "NiO", "note": "[Ni with 2 Cl and 1 CO, 2 H] → [vacancy, 2 H] + NiCl₂(CO). With 2 Cl and 1 CO, the Ni atom has moved 3.2 Å from its site, and is already partly removed. In r²SCAN+rVV10 another spin of NiCl₂(CO) lies within 0.3 eV, which the other methods didn't calculate and may prefer. By a learned potential, the surface with 2 Cl and 1 CO on its Ni atom and 2 H on its O atoms is metastable by about 0.4 eV. HSE06-D3(BJ) is less sure here.", "r²SCAN+rVV10": 3.14, "HSE06-D3(BJ)": 2.48, "rev-vdW-DF2": 3.11, "RPBE": 1.49}], "agreement": {"margin": 0.03, "all methods but RPBE": {"on_each_member's_sign": {"agree": 3, "disagree": 0}, "on_each_pair's_order": {"agree": 0, "disagree": 3}}, "all methods": {"on_each_member's_sign": {"agree": 3, "disagree": 0}, "on_each_pair's_order": {"agree": 0, "disagree": 3}}, "HSE06-D3(BJ) against r²SCAN+rVV10": {"on_each_member's_sign": {"agree": 3, "disagree": 0}, "on_each_pair's_order": {"agree": 0, "disagree": 3}, "mean_difference": -0.447, "mean_absolute_difference_as_percent_of_the_mean_size": 22.1, "mean_absolute_difference_in_changes_between_members_as_percent_of_their_mean_size": 225.4}, "rev-vdW-DF2 against r²SCAN+rVV10": {"on_each_member's_sign": {"agree": 3, "disagree": 0}, "on_each_pair's_order": {"agree": 2, "disagree": 0, "too_close_to_tell": 1}, "mean_difference": -0.257, "mean_absolute_difference_as_percent_of_the_mean_size": 8.2, "mean_absolute_difference_in_changes_between_members_as_percent_of_their_mean_size": 57.1}, "RPBE against r²SCAN+rVV10": {"on_each_member's_sign": {"agree": 3, "disagree": 0}, "on_each_pair's_order": {"agree": 3, "disagree": 0}, "mean_difference": -1.59, "mean_absolute_difference_as_percent_of_the_mean_size": 50.5, "mean_absolute_difference_in_changes_between_members_as_percent_of_their_mean_size": 46.0}}}, {"quantity": "the energy of the whole removal from this site, in eV", "methods_and_checks": ["A model of a step in thermal atomic layer etching. Materials and reagents are varied systematically, so this pair needn't be a known or workable etch. Each value is the energy of its equation's right side less the left, so a large positive one is a very unfavourable step. What isn't in square brackets is a gas. Each gas is the one written molecule, though some would condense or form dimers, as those of Al and Ga do strongly. Plane-wave PAW DFT, with no zero-point terms. Learned potentials proposed the structures, r²SCAN+rVV10 converged them, and any other method is a single point on those. RPBE has no dispersion term, so can put a state that dispersion binds, as it does a large adsorbed molecule, far too high. This sort of step hasn't been checked against measurements on surfaces. With two or more ligands on the atom, one search alone can miss a far lower form. "], "members": [{"member": "CaO", "note": "[surface] + 2 HCl + CO → [vacancy, 2 H] + CaCl₂(CO).", "r²SCAN+rVV10": -0.26, "HSE06-D3(BJ)": -0.07, "rev-vdW-DF2": -0.14, "RPBE": -0.58, "ωB97M-V": -0.15}, {"member": "CoO", "note": "[surface] + 2 HCl + CO → [vacancy, 2 H] + CoCl₂(CO). In r²SCAN+rVV10 another spin of CoCl₂(CO) lies within 0.3 eV, which the other methods didn't calculate and may prefer. The Co ion's spin changes, on which methods differ much. HSE06-D3(BJ) and rev-vdW-DF2 are less sure here. Its own record lists a doubt.", "r²SCAN+rVV10": -0.7, "HSE06-D3(BJ)": 0.21, "rev-vdW-DF2": -1.74, "RPBE": -1.49}, {"member": "MgO", "note": "[surface] + 2 HCl + CO → [vacancy, 2 H] + MgCl₂(CO).", "r²SCAN+rVV10": 0.58, "HSE06-D3(BJ)": 0.83, "rev-vdW-DF2": 0.62, "RPBE": 0.48, "ωB97M-V": 0.68}, {"member": "NiO", "note": "[surface] + 2 HCl + CO → [vacancy, 2 H] + NiCl₂(CO). In r²SCAN+rVV10 another spin of NiCl₂(CO) lies within 0.3 eV, which the other methods didn't calculate and may prefer. HSE06-D3(BJ) is less sure here.", "r²SCAN+rVV10": -0.19, "HSE06-D3(BJ)": 0.15, "rev-vdW-DF2": -0.68, "RPBE": -0.73, "ωB97M-V": 0.44}], "agreement": {"margin": 0.03, "all methods but RPBE": {"on_each_member's_sign": {"agree": 2, "disagree": 2}, "on_each_pair's_order": {"agree": 3, "disagree": 3}}, "all methods": {"on_each_member's_sign": {"agree": 2, "disagree": 2}, "on_each_pair's_order": {"agree": 3, "disagree": 3}}, "HSE06-D3(BJ) against r²SCAN+rVV10": {"on_each_member's_sign": {"agree": 2, "disagree": 2}, "on_each_pair's_order": {"agree": 4, "disagree": 2}, "mean_difference": 0.422, "mean_absolute_difference_as_percent_of_the_mean_size": 97.7, "mean_absolute_difference_in_changes_between_members_as_percent_of_their_mean_size": 57.5}, "rev-vdW-DF2 against r²SCAN+rVV10": {"on_each_member's_sign": {"agree": 4, "disagree": 0}, "on_each_pair's_order": {"agree": 5, "disagree": 1}, "mean_difference": -0.343, "mean_absolute_difference_as_percent_of_the_mean_size": 97.7, "mean_absolute_difference_in_changes_between_members_as_percent_of_their_mean_size": 102.6}, "ωB97M-V against r²SCAN+rVV10": {"on_each_member's_sign": {"agree": 2, "disagree": 1}, "on_each_pair's_order": {"agree": 3, "disagree": 0}, "mean_difference": 0.28, "mean_absolute_difference_as_percent_of_the_mean_size": 81.6, "mean_absolute_difference_in_changes_between_members_as_percent_of_their_mean_size": 63.1}, "RPBE against r²SCAN+rVV10": {"on_each_member's_sign": {"agree": 4, "disagree": 0}, "on_each_pair's_order": {"agree": 5, "disagree": 1}, "mean_difference": -0.438, "mean_absolute_difference_as_percent_of_the_mean_size": 101.2, "mean_absolute_difference_in_changes_between_members_as_percent_of_their_mean_size": 58.6}}}, {"quantity": "the energy of the whole removal from the bulk crystal, in eV", "methods_and_checks": ["A model of a step in thermal atomic layer etching. Materials and reagents are varied systematically, so this pair needn't be a known or workable etch. Each value is the energy of its equation's right side less the left, so a large positive one is a very unfavourable step. What isn't in square brackets is a gas. Each gas is the one written molecule, though some would condense or form dimers, as those of Al and Ga do strongly. Plane-wave PAW DFT, with no zero-point terms. Learned potentials proposed the structures, r²SCAN+rVV10 converged them, and any other method is a single point on those. RPBE has no dispersion term, so can put a state that dispersion binds, as it does a large adsorbed molecule, far too high. This sort of step hasn't been checked against measurements on surfaces. With two or more ligands on the atom, one search alone can miss a far lower form. "], "members": [{"member": "CaO", "note": "[Ca's share of the crystal] + 2 HCl + CO → CaCl₂(CO) + H₂O.", "r²SCAN+rVV10": 0.55, "HSE06-D3(BJ)": 0.66, "rev-vdW-DF2": 0.54, "RPBE": -0.2, "ωB97M-V": 0.56}, {"member": "CoO", "note": "[Co's share of the crystal] + 2 HCl + CO → CoCl₂(CO) + H₂O. In r²SCAN+rVV10 another spin of CoCl₂(CO) lies within 0.3 eV, which the other methods didn't calculate and may prefer. The Co ion's spin changes, on which methods differ much. Its own record lists a doubt.", "r²SCAN+rVV10": -0.03, "HSE06-D3(BJ)": 0.5, "rev-vdW-DF2": -0.74, "RPBE": -1.3}, {"member": "MgO", "note": "[Mg's share of the crystal] + 2 HCl + CO → MgCl₂(CO) + H₂O.", "r²SCAN+rVV10": 1.03, "HSE06-D3(BJ)": 1.19, "rev-vdW-DF2": 0.88, "RPBE": 0.27, "ωB97M-V": 1.07}, {"member": "NiO", "note": "[Ni's share of the crystal] + 2 HCl + CO → NiCl₂(CO) + H₂O. In r²SCAN+rVV10 another spin of NiCl₂(CO) lies within 0.3 eV, which the other methods didn't calculate and may prefer.", "r²SCAN+rVV10": 0.22, "HSE06-D3(BJ)": 0.35, "rev-vdW-DF2": -0.35, "RPBE": -1.03, "ωB97M-V": 0.69}], "agreement": {"margin": 0.03, "all methods but RPBE": {"on_each_member's_sign": {"agree": 2, "disagree": 2}, "on_each_pair's_order": {"agree": 4, "disagree": 2}}, "all methods": {"on_each_member's_sign": {"agree": 1, "disagree": 3}, "on_each_pair's_order": {"agree": 4, "disagree": 2}}, "HSE06-D3(BJ) against r²SCAN+rVV10": {"on_each_member's_sign": {"agree": 3, "disagree": 0, "too_close_to_tell": 1}, "on_each_pair's_order": {"agree": 5, "disagree": 1}, "mean_difference": 0.232, "mean_absolute_difference_as_percent_of_the_mean_size": 50.8, "mean_absolute_difference_in_changes_between_members_as_percent_of_their_mean_size": 36.8}, "rev-vdW-DF2 against r²SCAN+rVV10": {"on_each_member's_sign": {"agree": 2, "disagree": 1, "too_close_to_tell": 1}, "on_each_pair's_order": {"agree": 6, "disagree": 0}, "mean_difference": -0.36, "mean_absolute_difference_as_percent_of_the_mean_size": 78.7, "mean_absolute_difference_in_changes_between_members_as_percent_of_their_mean_size": 71.8}, "ωB97M-V against r²SCAN+rVV10": {"on_each_member's_sign": {"agree": 3, "disagree": 0}, "on_each_pair's_order": {"agree": 2, "disagree": 1}, "mean_difference": 0.173, "mean_absolute_difference_as_percent_of_the_mean_size": 28.9, "mean_absolute_difference_in_changes_between_members_as_percent_of_their_mean_size": 56.8}, "RPBE against r²SCAN+rVV10": {"on_each_member's_sign": {"agree": 1, "disagree": 2, "too_close_to_tell": 1}, "on_each_pair's_order": {"agree": 6, "disagree": 0}, "mean_difference": -1.01, "mean_absolute_difference_as_percent_of_the_mean_size": 220.2, "mean_absolute_difference_in_changes_between_members_as_percent_of_their_mean_size": 58.4}}}]}